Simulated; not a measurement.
{"title": "H dissolved in TiAl₃, between its sites and at its vacancies", "series": ["H in intermetallic compounds, at vacancies", "H in intermetallic compounds, between the sites", "Light impurities in TiAl₃, at Al vacancies", "Light impurities in TiAl₃, at Ti vacancies", "Light impurities in TiAl₃, between the sites"], "method": "Plane-wave PAW DFT in VASP 6.6.1, in a neutral periodic cell of the ideal crystal, of fixed size, with no spin–orbit coupling. The supercells have no spin, though PBEsol tested the guest's main structures for a moment. The learned potentials PET-MAD-S 1.6 and PET-OMat-S 1.0 proposed structures and shaped the optimiser's steps, and give none of the values. r²SCAN relaxed them with quicker settings: a coarse 2×2×2 k-mesh, a smearing of 0.2 eV, a cutoff of 400 eV, and softer PAW datasets, some with fewer semicore shells. Those also gave the guest's force constants, by central differences with the host held still. Its final energies are single points at 500 eV, with the recommended or harder datasets, on a 5×5×4 mesh in the coarse mesh's density (Harris's energy), extrapolated from a smearing of 0.1 eV to none. For those each structure was given any symmetry that it had within 0.1 Å, and stretched to those datasets' lattice, which was relaxed at 800 eV. r²SCAN+rVV10, PBEsol and RPBE gave single points at those structures on the coarse mesh, stretched to each one's own lattice (for r²SCAN+rVV10 only to first order, by the pressure), and take r²SCAN's correction for the mesh and its force constants. Each relaxed its own gases and elements.", "search": "Each potential relaxed the guest from starts all over the crystal and within 2.8 Å of each vacancy, and shook the lowest forms. Forms with a neighbour of another element in the vacancy, and the guest at that neighbour's site, were also sought. r²SCAN screened the unlike low ones by single points, and relaxed the likeliest. A lower form can be missed, and the guest meets no other defect or guest. Twenty random cases were searched again, harder and from another seed but with the same potentials. They gave no lower interstitial, and one trap that was 0.04 eV lower. ", "definitions": "A solution energy is that of putting one guest atom in the crystal, in the lowest form found, and is positive where that costs energy. It's static unless it has the zero-point energies, of the guest and the gas alone. At a vacancy the guest may take the empty site or lie beside it, and the removed atom joins its own pure element (face-centred cubic Al; hexagonal close-packed Ti), so those energies are lower in a crystal that is poor in that element, and the sites are not for one equilibrium. A binding energy is that gained when an interstitial guest meets a vacancy that is already there. A solubility is the guests per host atom in equilibrium with 1 bar of each named gas, for an ideal gas and guests that don't meet. Above about −2 it only says how far the guest's activity must fall for the solution to be dilute, and any compound that the guest forms with the host would cap it. Values at a temperature count the guest's own harmonic vibrations and its equivalent places, but not the host's vibrations, expansion, melting or changes of phase, which can be worth a decade or two. A relaxation volume is the defect's swelling of the crystal at a fixed shape: the rise in the cell's pressure times its volume, over the bulk modulus for an even scaling of the perfect crystal. A free crystal's can differ much where the crystal is anisotropic or its atoms shift under pressure, and a small one even in sign. The strain energy is roughly what the even swelling would release, and hasn't been taken off.", "known_errors": "We found no sound measurement for this sort of guest and host, so these values are unchecked. In tests, a still finer mesh moved solution and binding energies by up to 0.07 eV (6%) in eight cases, harder datasets at 600 eV by up to 0.04 eV (1%) in six, and a self-consistent density moved five solution energies by up to 0.03 eV (1%). Seventeen metals' vacancies were within 3% of a second program's. The fine mesh's own correction can be 0.6 eV (20 to 60%), so the other methods, which borrow it, aren't wholly independent. The cell's size wasn't tested. Relaxation volumes come from the coarse mesh, and were up to 12% off for five interstitials, and probably about 20% for copper's vacancy, though one doubtful test gave 50%.", "host": {"name": "TiAl₃", "structure": "TiAl₃ type", "space_group": "I4/mmm (139)", "r²SCAN lattice constants, Å": [3.824, 3.824, 8.559], "r²SCAN bulk modulus, under a uniform stretch with no relaxation, GPa": 115, "supercell": "108 sites, about 11 Å or more from their images", "formation energy, eV per atom": {"r²SCAN": -0.44, "r²SCAN+rVV10": -0.44, "PBEsol": -0.4, "RPBE": -0.39}, "r²SCAN mean Bader charges, e": {"Ti": 0.91, "Al": -0.31}}, "forms": {"as an interstitial": {"solution energy, eV": {"from H₂ gas": {"static": {"r²SCAN": 0.14, "r²SCAN+rVV10": 0.1, "PBEsol": -0.04, "RPBE": 0.29}, "with zero-point energies": {"r²SCAN": 0.18, "r²SCAN+rVV10": 0.14, "PBEsol": 0.0, "RPBE": 0.33}}}, "agreement": "r²SCAN, r²SCAN+rVV10, PBEsol and RPBE put the static solution energy from H₂ gas from -0.04 to 0.29 eV, a spread of 236% of r²SCAN's value, and differ on its sign.", "log₁₀ of the solubility in this form": {"under H₂": {"100 °C": {"r²SCAN": -5.4, "r²SCAN+rVV10": -4.9, "PBEsol": -3.1, "RPBE": -7.5}, "400 °C": {"r²SCAN": -4.6, "r²SCAN+rVV10": -4.3, "PBEsol": -3.3, "RPBE": -5.7}, "800 °C": {"r²SCAN": -4.1, "r²SCAN+rVV10": -3.9, "PBEsol": -3.3, "RPBE": -4.8}}}, "r²SCAN's lowest form": {"form": "The guest lies 1.79 Å from the nearest site, which is one of Ti.", "guest's nearest atoms' distances, Å": {"Ti": [1.79], "Al": [2.0, 2.0, 2.0, 2.0]}, "guest's Bader charge, e": -1.26, "guest's Bader volume, Å³": 7.8, "quanta of the guest's vibrations, meV": [80, 80, 186], "relaxation volume, Å³": 0.8, "strain energy of the fixed cell, eV": 0.0, "atoms around the guest (x y z from it, Å)": "Ti 0.00 0.00 -1.79; Al 0.00 -1.97 0.36; Al 1.97 0.00 0.36; Al -1.97 0.00 0.36; Al 0.00 1.97 0.36; Al 0.00 0.00 2.55; Al 1.92 -1.92 -1.80; Al -1.92 -1.92 -1.80; Al 1.92 1.92 -1.80; Al -1.92 1.92 -1.80"}, "other low forms": [{"static energy over that form, eV": {"r²SCAN": 0.21, "r²SCAN+rVV10": 0.21, "PBEsol": 0.19, "RPBE": 0.2}, "in r²SCAN": {"form": "The guest lies 1.72 Å from the nearest site, which is one of Al.", "guest's nearest atoms' distances, Å": {"Al": [1.86, 1.87, 2.23], "Ti": [1.93, 1.93]}, "guest's Bader charge, e": -1.1, "guest's Bader volume, Å³": 7.0, "quanta of the guest's vibrations, meV": [74, 112, 172], "relaxation volume, Å³": 0.9, "strain energy of the fixed cell, eV": 0.0, "atoms around the guest (x y z from it, Å)": "Al 0.00 0.22 1.85; Al 0.00 -1.80 -0.51; Ti 1.87 0.20 -0.43; Ti -1.87 0.20 -0.43; Al 0.00 2.18 -0.47; Al 0.00 0.22 -2.62; Al -1.91 -1.70 1.72; Al 1.91 -1.70 1.72; Al -1.91 2.12 1.71; Al 1.91 2.12 1.71"}}]}, "at the Al vacancy": {"site": "Al has 2 kinds of site, and its lowest vacancy found is on the Wyckoff site 2b with or without the guest.", "lone vacancy's formation energy, eV": {"r²SCAN": 2.55, "r²SCAN+rVV10": 2.61, "PBEsol": 2.56, "RPBE": 2.29}, "solution energy, with the making of the vacancy, eV": {"from H₂ gas": {"static": {"r²SCAN": 2.18, "r²SCAN+rVV10": 2.19, "PBEsol": 2.01, "RPBE": 2.11}, "with zero-point energies": {"r²SCAN": 2.19, "r²SCAN+rVV10": 2.2, "PBEsol": 2.02, "RPBE": 2.11}}}, "binding energy, eV": {"static": {"r²SCAN": 0.51, "r²SCAN+rVV10": 0.52, "PBEsol": 0.5, "RPBE": 0.47}, "with zero-point energies": {"r²SCAN": 0.54, "r²SCAN+rVV10": 0.56, "PBEsol": 0.54, "RPBE": 0.5}}, "agreement": "r²SCAN, r²SCAN+rVV10, PBEsol and RPBE put the static binding energy from 0.47 to 0.52 eV, a spread of 10% of r²SCAN's value.", "log₁₀ of the vacancies per host atom that would trap half of the guests": {"100 °C": {"r²SCAN": -8.6, "r²SCAN+rVV10": -8.8, "PBEsol": -8.5, "RPBE": -8.1}, "400 °C": {"r²SCAN": -5.3, "r²SCAN+rVV10": -5.5, "PBEsol": -5.3, "RPBE": -5.0}, "800 °C": {"r²SCAN": -3.8, "r²SCAN+rVV10": -3.9, "PBEsol": -3.7, "RPBE": -3.6}}, "in r²SCAN": {"form": "The guest lies 1.19 Å from the nearest site, which is one of Al. Site with no atom of its own within 0.7 Å: Al (1.2 Å from the guest).", "guest's nearest atoms' distances, Å": {"Ti": [1.97, 1.97], "Al": [2.03, 2.52]}, "guest's Bader charge, e": -0.68, "guest's Bader volume, Å³": 7.6, "quanta of the guest's vibrations, meV": [49, 94, 133], "relaxation volume, Å³": -3.4, "strain energy of the fixed cell, eV": 0.0, "atoms around the guest (x y z from it, Å)": "Ti 0.74 -1.81 -0.25; Ti 0.74 1.81 -0.25; Al 0.72 0.00 1.90; Al 0.74 0.00 -2.41; Al 2.71 0.00 -0.27; Al -1.18 1.92 1.89; Al -1.18 -1.92 1.89; Al -1.17 -1.90 -2.39; Al -1.17 1.90 -2.39"}}, "at the Ti vacancy": {"lone vacancy's formation energy, eV": {"r²SCAN": 2.73, "r²SCAN+rVV10": 2.78, "PBEsol": 2.59, "RPBE": 2.4}, "solution energy, with the making of the vacancy, eV": {"from H₂ gas": {"static": {"r²SCAN": 2.94, "r²SCAN+rVV10": 2.96, "PBEsol": 2.64, "RPBE": 2.75}, "with zero-point energies": {"r²SCAN": 2.97, "r²SCAN+rVV10": 2.99, "PBEsol": 2.67, "RPBE": 2.79}}}, "binding energy, eV": {"static": {"r²SCAN": -0.07, "r²SCAN+rVV10": -0.08, "PBEsol": -0.09, "RPBE": -0.07}, "with zero-point energies": {"r²SCAN": -0.06, "r²SCAN+rVV10": -0.07, "PBEsol": -0.08, "RPBE": -0.06}}, "agreement": "r²SCAN, r²SCAN+rVV10, PBEsol and RPBE put the static binding energy from -0.09 to -0.07 eV, a spread of 29% of r²SCAN's value.", "note": "The guest is hardly bound, or repelled, at the places tried near that vacancy, and one further off may bind it more.", "in r²SCAN": {"form": "The guest lies 1.75 Å from the nearest site, which is one of Al. Site with no atom of its own within 0.7 Å: Ti (2.0 Å from the guest).", "guest's nearest atoms' distances, Å": {"Ti": [1.87], "Al": [1.87, 1.97, 1.97]}, "guest's Bader charge, e": -1.11, "guest's Bader volume, Å³": 8.7, "quanta of the guest's vibrations, meV": [76, 99, 155], "relaxation volume, Å³": -1.2, "strain energy of the fixed cell, eV": 0.0, "atoms around the guest (x y z from it, Å)": "Ti -1.83 0.00 0.38; Al -0.05 0.00 -1.87; Al 0.08 1.92 0.45; Al 0.08 -1.92 0.45; Al -0.03 0.00 2.59; Al -1.90 1.93 -1.75; Al -1.90 -1.93 -1.75; Al 1.93 1.96 -1.77; Al 1.93 -1.96 -1.77"}}}, "run_times": ["a perfect crystal, relaxed in r²SCAN in VASP, 4 runs (1 to 4 atoms): 50 to 917 s each on 32 vCPUs (AMD EPYC, Intel Xeon).", "a perfect crystal, relaxed in PBEsol in VASP, 3 runs (1 to 4 atoms): 27 to 326 s each on 32 vCPUs (AMD EPYC).", "a perfect crystal, relaxed in RPBE in VASP, 3 runs (1 to 4 atoms): 27 to 406 s each on 32 vCPUs (AMD EPYC).", "a perfect crystal, relaxed in r²SCAN+rVV10 in VASP, 3 runs (1 to 4 atoms): 52 to 873 s each on 32 vCPUs (AMD EPYC).", "a reference gas, relaxed in r²SCAN in VASP, with its vibrations (2 atoms): 197 s on 16 vCPUs (AMD EPYC).", "a reference gas, relaxed in PBEsol in VASP, with its vibrations (2 atoms): 195 s on 16 vCPUs (AMD EPYC).", "a reference gas, relaxed in RPBE in VASP, with its vibrations (2 atoms): 90 s on 16 vCPUs (AMD EPYC).", "a reference gas, relaxed in r²SCAN+rVV10 in VASP, with its vibrations (2 atoms): 550 s on 16 vCPUs (AMD EPYC).", "single points in r²SCAN and r²SCAN+rVV10 in VASP, with Bader charges by critic2, and r²SCAN's levels on the fine mesh, 10 runs (107 to 109 atoms): 2,995 to 6,757 s each on 32 vCPUs (AMD EPYC, Intel Xeon).", "a PBEsol single point in VASP, on the coarse mesh, 10 runs (107 to 109 atoms): 297 to 594 s each on 16 vCPUs (AMD EPYC, Intel Xeon).", "a RPBE single point in VASP, on the coarse mesh, 10 runs (107 to 109 atoms): 467 to 1,139 s each on 16 vCPUs (AMD EPYC).", "a search for forms and paths with the learned potential PET-MAD-S 1.6, which only proposes structures (109 atoms): 1,035 s on 8 vCPUs (AMD EPYC).", "a search for forms and paths with the learned potential PET-OMat-S 1.0, which only proposes structures (109 atoms): 606 s on 8 vCPUs (AMD EPYC).", "the choice of the next runs, with any further paths from the learned potential PET-MAD-S 1.6, 4 runs: 2 to 3 s each on 4 vCPUs (AMD EPYC, Intel Xeon).", "a r²SCAN single point in VASP, to screen a proposed structure, 29 runs (107 to 109 atoms): 333 to 1,300 s each on 16 vCPUs (AMD EPYC, Intel Xeon).", "a r²SCAN relaxation in VASP, with the guest's force constants, 7 runs (108 to 109 atoms): 1,145 to 2,862 s each on 32 vCPUs (AMD EPYC, Intel Xeon).", "a r²SCAN search for a saddle in VASP, with the guest's force constants and a descent to its ends, 3 runs (109 atoms): 1,997 to 2,633 s each on 32 vCPUs (AMD EPYC, Intel Xeon).", "PBEsol single points in VASP, with and without spin, 4 runs (108 to 109 atoms): 950 to 1,214 s each on 16 vCPUs (AMD EPYC, Intel Xeon).", "a search for single sites' forms with the learned potential PET-MAD-S 1.6, which only proposes structures, 2 runs (107 atoms): 213 to 386 s each on 4 vCPUs (AMD EPYC).", "a search for single sites' forms with the learned potential PET-OMat-S 1.0, which only proposes structures, 2 runs (107 atoms): 177 to 222 s each on 4 vCPUs (AMD EPYC).", "a r²SCAN relaxation in VASP, 3 runs (107 atoms): 594 to 617 s each on 32 vCPUs (AMD EPYC, Intel Xeon).", "a search for the guest's forms at a vacancy with the learned potential PET-MAD-S 1.6, which only proposes structures, 4 runs (108 atoms): 163 to 394 s each on 8 vCPUs (AMD EPYC).", "a search for the guest's forms at a vacancy with the learned potential PET-OMat-S 1.0, which only proposes structures, 2 runs (108 atoms): 106 to 244 s each on 8 vCPUs (AMD EPYC)."]}